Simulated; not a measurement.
{"material": "amorphous As₃₆Ge₁₆Se₃₇.₄Te₁₀.₆", "family": "chalcogenide glasses", "design": {"Ge": 16, "As": 36, "Sb": 0, "Si": 0, "Ga": 0, "chalcogens": {"Se": 78, "Te": 22}}, "nominal_atomic_percent": {"As": 36, "Ge": 16, "Se": 37.44, "Te": 10.56}, "method": "One small cell of this glass, which a learned potential quenched from the melt. r²SCAN-D3 in the DFT code relaxed the atoms without spin, in a cell whose volume the potential had set, and HSE06 was run on the result. A gap lies between a cell's highest filled and lowest empty levels at Γ. The gap without tail states leaves about four orbitals per hundred atoms out of each band. The formation energy is from the elements' crystals, with no correction. The quench is many orders of magnitude faster than any real melt's, and the glass has no hydrogen or pores, so a deposited film may be denser or lighter. This composition may crystallise or unmix when it is really melted. In tests r²SCAN-D3 lowered the potential's resting cells by 20 to 75 meV/atom, so the potential's structures are approximate.", "check_against_measurements": "None of these values has been checked against measurements.", "atoms_in_the_cell": {"As": 30, "Ge": 13, "Se": 31, "Te": 9}, "shows_crystalline_order": false, "formation_energy_ev_per_atom": -0.023, "r2scan_gap_ev": 0.909, "r2scan_gap_without_tail_states_ev": 1.482, "hse06_gap_ev": 1.315, "hse06_gap_without_tail_states_ev": 1.914, "relaxation": {"converged": true, "steps": 26, "energy_change_ev": -2.251, "largest_force_left_ev_per_angstrom": 0.033}, "structure_from_the_learned_potential": {"cubic_cell_side_angstrom": 13.622, "positions_angstrom": {"As": [[3.689, 13.477, 0.107], [13.276, 1.834, 7.871], [7.082, 7.036, 4.456], [1.037, 10.37, 11.777], [6.698, 12.614, 6.903], [7.175, 4.879, 0.684], [8.463, 6.306, 12.675], [3.392, 3.452, 1.305], [9.781, 11.687, 8.661], [11.7, 8.447, 7.909], [8.476, 2.597, 7.607], [6.01, 9.99, 9.316], [3.223, 0.647, 9.352], [1.758, 7.266, 4.899], [4.827, 0.364, 5.954], [2.617, 8.182, 7.049], [10.703, 10.443, 6.747], [9.494, 7.886, 0.749], [2.841, 9.127, 3.653], [4.296, 6.291, 7.082], [12.195, 4.947, 6.468], [6.298, 7.718, 6.742], [10.772, 1.515, 4.652], [0.87, 10.687, 3.738], [7.266, 13.236, 1.286], [0.034, 11.498, 8.784], [11.619, 11.181, 10.215], [1.818, 9.671, 0.425], [8.791, 5.433, 5.379], [6.914, 10.669, 4.087]], "Ge": [[9.345, 2.624, 12.867], [13.265, 6.436, 11.719], [1.156, 3.583, 8.759], [13.34, 8.514, 1.026], [0.734, 0.204, 9.376], [8.049, 6.2, 7.61], [11.463, 0.551, 1.572], [12.973, 2.339, 4.039], [11.479, 13.203, 11.674], [6.314, 10.591, 11.697], [8.47, 9.789, 9.506], [5.027, 0.277, 2.181], [11.644, 4.627, 1.182]], "Se": [[0.615, 5.591, 7.618], [12.639, 11.889, 6.649], [10.346, 6.367, 2.36], [4.201, 12.645, 4.025], [13.016, 4.699, 4.17], [8.665, 10.094, 11.885], [10.999, 12.311, 0.2], [8.138, 12.618, 4.969], [11.476, 8.707, 13.144], [9.742, 2.237, 1.615], [3.544, 2.115, 12.921], [2.941, 11.517, 11.114], [9.564, 7.613, 9.038], [11.318, 13.062, 3.698], [7.173, 10.905, 1.673], [3.406, 2.872, 8.337], [5.226, 8.698, 12.676], [1.211, 11.696, 1.56], [12.693, 9.143, 3.216], [5.094, 2.571, 2.782], [3.415, 12.765, 7.492], [7.02, 3.049, 12.759], [9.779, 1.118, 11.043], [7.451, 4.359, 8.966], [13.543, 1.719, 1.749], [11.529, 7.195, 5.887], [8.597, 8.896, 4.235], [3.752, 9.869, 5.773], [3.657, 5.789, 4.795], [7.065, 0.834, 8.481], [10.377, 4.818, 12.364]], "Te": [[0.512, 6.042, 0.772], [1.023, 4.097, 11.281], [4.649, 5.634, 0.422], [1.486, 8.066, 10.584], [1.071, 1.371, 5.723], [6.045, 13.119, 12.42], [5.411, 7.617, 10.313], [7.289, 3.286, 5.359], [0.174, 0.695, 11.88]]}}, "structure_relaxed_by_dft": {"cubic_cell_side_angstrom": 13.622, "positions_angstrom": {"As": [[4.02, 13.378, 0.179], [13.188, 1.868, 7.902], [6.809, 7.339, 4.872], [1.158, 10.242, 11.498], [6.396, 12.895, 6.757], [7.329, 4.783, 0.589], [8.477, 6.349, 12.582], [3.574, 3.459, 1.411], [10.047, 11.783, 8.312], [11.643, 8.33, 7.866], [8.395, 2.677, 7.568], [5.047, 10.296, 9.8], [3.236, 0.748, 9.335], [1.925, 7.022, 4.422], [4.512, 0.581, 5.88], [2.354, 8.027, 6.695], [11.064, 10.434, 6.589], [9.423, 8.025, 0.575], [3.057, 9.025, 3.401], [3.999, 6.132, 7.097], [12.172, 4.927, 6.373], [5.971, 7.667, 7.21], [10.598, 1.233, 4.582], [1.057, 10.554, 3.509], [7.426, 12.91, 1.9], [0.211, 11.539, 8.91], [11.667, 11.305, 10.087], [1.758, 9.573, 0.171], [8.552, 5.574, 5.386], [6.816, 10.718, 4.552]], "Ge": [[9.518, 2.382, 12.899], [13.192, 6.301, 11.411], [1.145, 3.607, 8.7], [13.253, 8.459, 0.786], [0.767, 0.314, 9.381], [7.949, 6.24, 7.715], [11.384, 0.404, 1.694], [12.839, 2.197, 4.099], [11.448, 13.379, 11.452], [6.478, 10.651, 11.841], [8.226, 10.13, 8.971], [5.16, 0.27, 2.314], [11.464, 4.683, 1.207]], "Se": [[0.496, 5.642, 7.597], [13.162, 11.567, 6.602], [10.29, 6.597, 2.242], [3.903, 12.788, 4.011], [12.887, 4.596, 4.102], [8.758, 10.422, 11.372], [10.734, 12.546, 13.616], [8.021, 12.818, 4.895], [11.404, 8.797, 12.942], [9.685, 1.951, 2.43], [3.463, 1.938, 13.108], [3.302, 11.357, 11.175], [9.482, 7.807, 8.97], [11.28, 12.727, 3.697], [6.704, 10.64, 2.124], [3.393, 2.863, 8.238], [5.678, 8.763, 13.116], [1.264, 11.61, 1.37], [12.814, 9.078, 3.041], [5.425, 2.59, 2.65], [3.347, 12.791, 7.455], [7.169, 3.043, 12.576], [9.892, 1.363, 10.668], [7.928, 4.387, 9.239], [13.505, 1.555, 1.873], [11.544, 7.195, 5.789], [8.516, 9.065, 4.995], [3.849, 9.639, 5.609], [3.857, 5.568, 4.746], [6.964, 0.907, 8.432], [10.377, 4.848, 12.509]], "Te": [[0.284, 5.956, 0.487], [1.46, 4.34, 11.125], [4.801, 5.594, 0.478], [1.731, 7.793, 10.729], [0.953, 1.251, 5.751], [6.568, 13.136, 12.873], [5.585, 7.861, 10.676], [6.852, 3.583, 5.635], [0.188, 0.697, 11.887]]}}, "run_times": ["a learned potential's quench at 0.5 K/ps in LAMMPS, 4 melts to a run, 4 runs (399 to 401 atoms): 7,173 to 7,351 s each on 4 vCPUs (AMD EPYC).", "a learned potential's quench of 6 small cells in LAMMPS (78 atoms): 299 s on 4 vCPUs (AMD EPYC).", "r²SCAN-D3 relaxation, 6 runs (78 to 83 atoms): 149 to 343 s each on 16 vCPUs (AMD EPYC).", "r²SCAN-D3 single point, 6 runs (78 to 83 atoms): 12 to 21 s each on 16 vCPUs (AMD EPYC).", "HSE06 single point, 6 runs (78 to 83 atoms): 41 to 81 s each on 16 vCPUs (AMD EPYC, Intel Xeon)."]}